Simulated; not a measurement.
{"material": "Ti2AlN", "structure_type": "211 MAX phase", "space_group": "P6_3/mmc (194)", "method": "Plane-wave PAW DFT, on a perfect, fully ordered crystal. r²SCAN, PBEsol and RPBE each relaxed it at 0 K within its space group, and searched its primitive cell for a lower electronic or magnetic state. Each keeps its own lattice. The main method is r²SCAN, whose lattice and moments any further method takes, with no such search. Spin–orbit coupling is left out unless it's named. The values are thermal means at 295 K over the interpolated bands' Fermi surface, of both spins. ρλ is the resistivity times the mean free path if every state has the same path, and at equal specularity and reflection a lower one usually means that walls and grain boundaries cost less. Its mean is that of the mean conductivity. The ballistic conductance is per area of the named plane. Sheets are counted in the double-zone scheme where the space group sticks bands together. These values have no lab check of their own.", "conventional_cell_by_method": {"r²SCAN": {"a_A": 2.9768, "c_A": 13.6203}, "PBEsol": {"a_A": 2.9641, "c_A": 13.5338}, "RPBE": {"a_A": 3.0131, "c_A": 13.7405}}, "primitive_cell_in_r²SCAN": {"vectors_A": [[2.9768, 0.0, 0.0], [-1.4884, 2.578, 0.0], [0.0, 0.0, 13.6203]], "fractional_sites": [["Ti", 0.3333, 0.6667, 0.0856], ["Ti", 0.6667, 0.3333, 0.5856], ["Ti", 0.6667, 0.3333, 0.9144], ["Ti", 0.3333, 0.6667, 0.4144], ["Al", 0.3333, 0.6667, 0.75], ["Al", 0.6667, 0.3333, 0.25], ["N", 0.0, 0.0, 0.0], ["N", 0.0, 0.0, 0.5]]}, "by_method": {"r²SCAN": {"rho_lambda_1e-16_ohm_m2": {"along a": 13.5, "along c": 14.3, "mean": 13.8}, "ballistic_conductance_1e15_S_m2": {"(0001)": 0.477, "(10-10)": 0.524, "(11-20)": 0.526, "(10-11)": 0.538, "mean over all planes": 0.544}, "area_of_both_spins_per_A2": 22.2, "mean_speed_1e5_m_s": 4.34, "states_per_eV_and_atom": 0.458}, "PBEsol": {"rho_lambda_1e-16_ohm_m2": {"along a": 14.3, "along c": 13.9, "mean": 14.2}, "ballistic_conductance_1e15_S_m2": {"(0001)": 0.483, "(10-10)": 0.501, "(11-20)": 0.502, "(10-11)": 0.515, "mean over all planes": 0.529}, "area_of_both_spins_per_A2": 21.6, "mean_speed_1e5_m_s": 4.1, "states_per_eV_and_atom": 0.473}, "RPBE": {"rho_lambda_1e-16_ohm_m2": {"along a": 14.5, "along c": 14.5, "mean": 14.5}, "ballistic_conductance_1e15_S_m2": {"(0001)": 0.467, "(10-10)": 0.493, "(11-20)": 0.494, "(10-11)": 0.507, "mean over all planes": 0.518}, "area_of_both_spins_per_A2": 21.1, "mean_speed_1e5_m_s": 3.97, "states_per_eV_and_atom": 0.498}, "r²SCAN with spin–orbit coupling": {"rho_lambda_1e-16_ohm_m2": {"along a": 13.6, "along c": 14.4, "mean": 13.8}, "ballistic_conductance_1e15_S_m2": {"(0001)": 0.474, "(10-10)": 0.523, "(11-20)": 0.524, "(10-11)": 0.536, "mean over all planes": 0.542}, "area_of_both_spins_per_A2": 22.1, "mean_speed_1e5_m_s": 4.33, "states_per_eV_and_atom": 0.458}, "LAK": {"rho_lambda_1e-16_ohm_m2": {"along a": 13.2, "along c": 14.5, "mean": 13.6}, "ballistic_conductance_1e15_S_m2": {"(0001)": 0.475, "(10-10)": 0.534, "(11-20)": 0.536, "(10-11)": 0.548, "mean over all planes": 0.551}, "area_of_both_spins_per_A2": 22.5, "mean_speed_1e5_m_s": 4.55, "states_per_eV_and_atom": 0.437}, "TASK": {"rho_lambda_1e-16_ohm_m2": {"along a": 13.2, "along c": 14.4, "mean": 13.6}, "ballistic_conductance_1e15_S_m2": {"(0001)": 0.476, "(10-10)": 0.534, "(11-20)": 0.536, "(10-11)": 0.548, "mean over all planes": 0.551}, "area_of_both_spins_per_A2": 22.5, "mean_speed_1e5_m_s": 4.66, "states_per_eV_and_atom": 0.427}, "HSE06": {"rho_lambda_1e-16_ohm_m2": {"along a": 14.0, "along c": 14.5, "mean": 14.2}, "ballistic_conductance_1e15_S_m2": {"(0001)": 0.472, "(10-10)": 0.508, "(11-20)": 0.509, "(10-11)": 0.521, "mean over all planes": 0.529}, "area_of_both_spins_per_A2": 21.6, "mean_speed_1e5_m_s": 5.34, "states_per_eV_and_atom": 0.362}}, "mean_rho_lambda": {"range_across_methods_as_percent_of_their_mean": 6.3, "over_copper's_in_the_same_functional": {"r²SCAN": 2.1, "PBEsol": 2.17, "RPBE": 2.09, "r²SCAN with spin–orbit coupling": 2.1, "LAK": 2.06, "TASK": 2.07, "HSE06": 2.15}}, "sheets_in_r²SCAN_at_0_K_with_at_least_1_percent_of_the_area": [{"copies": 1, "form": "open", "percent_of_the_area": 37.0, "mean_speed_1e5_m_s": 3.79}, {"copies": 2, "form": "open", "percent_of_the_area": 56.0, "mean_speed_1e5_m_s": 4.84}, {"copies": 1, "form": "closed, around holes", "percent_of_the_area": 7.2, "mean_speed_1e5_m_s": 3.04}], "percent_of_the_projected_states_within_0.1_eV_of_the_Fermi_level_in_r²SCAN": {"Ti s": 2, "Ti p": 2, "Ti d": 85, "Al p": 8, "Al d": 1, "N p": 2}, "run_times": ["r²SCAN relaxation of the crystal, with a search for lower electronic states, in the DFT code (8 atoms): 102 s on 32 vCPUs (Intel Xeon).", "PBEsol relaxation of the crystal, with a search for lower electronic states, in the DFT code (8 atoms): 48 s on 32 vCPUs (AMD EPYC).", "RPBE relaxation of the crystal, with a search for lower electronic states, in the DFT code (8 atoms): 49 s on 32 vCPUs (AMD EPYC).", "r²SCAN Fermi surface, in the DFT code (8 atoms): 18 s on 16 vCPUs (AMD EPYC).", "PBEsol Fermi surface, in the DFT code (8 atoms): 13 s on 16 vCPUs (AMD EPYC).", "RPBE Fermi surface, in the DFT code (8 atoms): 13 s on 16 vCPUs (AMD EPYC).", "r²SCAN with spin–orbit coupling Fermi surface, in the DFT code (8 atoms): 41 s on 16 vCPUs (AMD EPYC).", "LAK Fermi surface, in the DFT code (8 atoms): 14 s on 16 vCPUs (AMD EPYC).", "TASK Fermi surface, in the DFT code (8 atoms): 15 s on 16 vCPUs (AMD EPYC).", "HSE06 Fermi surface, in the DFT code (8 atoms): 43 s on 16 vCPUs (AMD EPYC)."]}